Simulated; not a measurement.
{"step": "SiF2CH3* → CH3* + SiF2*", "face": "TaSi₂(10-12)", "method": "r²SCAN+rVV10 single points in two plane-wave PAW programs, our DFT code and VASP 6.6.1 (at 600 eV, mostly on its GW or hard potentials, with real-space projectors and from a rough start in RPBE), on a saddle and the minima on its two sides, as rev-vdW-DF2 made them from a learned potential's path. They share the slab of 87 atoms, the k-mesh and the smearing. Both values are without spin, so that they can be compared. rev-vdW-DF2 found no moment at the saddle, though r²SCAN may have a lower, magnetic state. The minima needn't be the lowest states of the reactants and products, and a star marks what is adsorbed. This tests the programs, and says nothing of the functional's own error.", "bonded": {"before": "Si to 1 Ta", "top": "C to 1 Si; Si to 1 Si and 1 Ta", "after": "C to 1 Si; Si to 1 Si and 1 Ta"}, "top_above_the_minimum_before_it_eV": {"our DFT code": 0.52, "VASP": 0.527, "difference": "0.007 eV, 1.3% of their mean size"}, "top_above_the_minimum_after_it_eV": {"our DFT code": 0.651, "VASP": 0.653, "difference": "0.002 eV, 0.3% of their mean size"}, "run_times": ["r²SCAN+rVV10 single point on a slab in our DFT code, with a search for lower electronic states, 3 runs (94 atoms): 208 to 220 s each on 16 vCPUs (AMD EPYC)."]}